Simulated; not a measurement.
{"material": "amorphous Si₄₇Al₃₀La₂₃ oxide", "family": "silicate, aluminate and oxynitride glasses", "design": {"Al": 30, "Mg": 0, "Sr": 0, "La": 23, "Y": 0, "Sc": 0, "Ta": 0, "Ti": 0, "nitrogen": 0}, "nominal_atomic_percent": {"Si": 17.18, "Al": 10.97, "La": 8.41, "O": 63.44}, "method": "One small cell of this glass, which a learned potential quenched from the melt. r²SCAN in the DFT code relaxed the atoms without spin, in a cell whose volume the potential had set, and HSE06 was run on the result. A gap lies between a cell's highest filled and lowest empty levels at Γ, so tail and defect states count. The formation energy is from the elements' crystals and O₂ and N₂ molecules, with no correction. The quench is many orders of magnitude faster than any real melt's, and the glass has no hydrogen or pores, so a deposited film may be denser or lighter. This composition may crystallise or unmix when it is really melted.", "check_against_measurements": "None of these values has been checked against measurements.", "atoms_in_the_cell": {"Al": 9, "La": 7, "O": 52, "Si": 14}, "shows_crystalline_order": false, "formation_energy_ev_per_atom": -3.158, "r2scan_gap_ev": 3.883, "hse06_gap_ev": 5.395, "relaxation": {"converged": true, "steps": 7, "energy_change_ev": -0.094, "largest_force_left_ev_per_angstrom": 0.051}, "structure_from_the_learned_potential": {"cubic_cell_side_angstrom": 10.55, "positions_angstrom": {"Al": [[5.834, 5.357, 3.633], [2.315, 2.064, 3.723], [4.946, 7.532, 7.176], [2.803, 5.161, 3.549], [0.404, 5.535, 5.527], [3.538, 4.988, 6.049], [7.611, 10.323, 0.761], [1.315, 8.82, 9.105], [4.297, 3.29, 1.682]], "La": [[8.136, 3.327, 2.183], [10.283, 8.62, 6.085], [4.355, 0.039, 10.296], [7.495, 2.382, 9.041], [0.41, 0.498, 0.58], [9.729, 7.855, 2.573], [7.418, 1.009, 5.546]], "O": [[1.042, 1.973, 4.96], [1.034, 1.204, 2.7], [1.447, 7.136, 9.409], [7.222, 4.869, 4.553], [9.124, 9.786, 1.386], [4.037, 3.354, 6.404], [3.704, 4.263, 0.35], [8.066, 5.755, 6.982], [5.863, 7.73, 5.684], [5.711, 4.112, 2.402], [0.043, 6.984, 4.58], [5.858, 7.307, 3.046], [10.408, 10.083, 4.407], [1.683, 9.228, 7.411], [9.65, 4.445, 5.313], [1.979, 4.936, 5.095], [9.037, 1.713, 3.89], [3.73, 1.104, 4.051], [6.239, 6.588, 0.588], [7.421, 1.5, 0.851], [0.544, 6.146, 7.174], [6.229, 9.255, 1.155], [8.356, 6.563, 9.586], [4.037, 2.567, 8.926], [3.36, 9.233, 2.919], [2.517, 6.587, 2.651], [7.735, 3.122, 6.567], [4.326, 5.346, 4.445], [10.185, 9.468, 9.124], [4.295, 1.634, 1.148], [2.427, 4.718, 8.553], [1.639, 2.747, 10.053], [4.314, 9.095, 7.85], [10.17, 3.207, 1.09], [2.199, 10.032, 10.001], [3.308, 9.433, 5.435], [8.511, 5.915, 1.678], [5.781, 1.452, 7.343], [8.386, 8.26, 7.706], [1.24, 8.57, 1.538], [7.602, 10.219, 9.509], [2.927, 3.516, 2.893], [7.971, 8.6, 4.248], [4.012, 7.94, 0.977], [5.63, 9.84, 4.166], [6.123, 7.024, 8.329], [3.204, 0.876, 7.194], [7.442, 4.243, 10.471], [8.734, 0.126, 7.165], [9.763, 2.236, 9.312], [0.072, 4.849, 9.485], [3.702, 6.401, 6.956]], "Si": [[0.011, 1.106, 4.044], [0.078, 3.361, 10.112], [2.677, 8.044, 2.008], [7.676, 6.826, 8.133], [3.145, 9.819, 6.996], [7.653, 5.808, 0.298], [8.155, 4.538, 5.874], [2.981, 3.627, 9.638], [8.711, 9.699, 8.469], [3.976, 10.088, 4.117], [1.148, 5.771, 8.633], [4.286, 2.099, 7.35], [6.402, 8.358, 4.346], [5.584, 7.782, 1.403]]}}, "structure_relaxed_by_dft": {"cubic_cell_side_angstrom": 10.55, "positions_angstrom": {"Al": [[5.829, 5.353, 3.64], [2.296, 2.077, 3.707], [4.956, 7.528, 7.174], [2.81, 5.169, 3.584], [0.404, 5.536, 5.536], [3.546, 4.984, 6.082], [7.605, 10.317, 0.759], [1.336, 8.81, 9.128], [4.28, 3.327, 1.672]], "La": [[8.15, 3.349, 2.176], [10.383, 8.647, 6.085], [4.379, 0.094, 10.284], [7.542, 2.395, 9.029], [0.41, 0.465, 0.607], [9.69, 7.829, 2.574], [7.438, 1.004, 5.546]], "O": [[1.044, 2.013, 4.959], [1.019, 1.206, 2.706], [1.437, 7.121, 9.414], [7.227, 4.894, 4.538], [9.113, 9.786, 1.399], [4.069, 3.349, 6.42], [3.727, 4.3, 0.332], [8.079, 5.698, 7.002], [5.866, 7.716, 5.662], [5.704, 4.116, 2.405], [0.058, 7.003, 4.6], [5.85, 7.292, 3.03], [10.382, 10.132, 4.443], [1.735, 9.216, 7.442], [9.653, 4.458, 5.262], [1.984, 4.926, 5.123], [9.033, 1.74, 3.882], [3.708, 1.109, 4.035], [6.231, 6.585, 0.566], [7.354, 1.494, 0.807], [0.528, 6.132, 7.186], [6.206, 9.247, 1.144], [8.362, 6.551, 9.576], [4.041, 2.574, 8.944], [3.278, 9.246, 2.917], [2.49, 6.58, 2.679], [7.733, 3.114, 6.498], [4.333, 5.344, 4.468], [10.198, 9.459, 9.119], [4.248, 1.658, 1.154], [2.421, 4.709, 8.545], [1.659, 2.772, 10.106], [4.363, 9.103, 7.827], [10.167, 3.217, 1.123], [2.222, 10.033, 10.022], [3.286, 9.444, 5.435], [8.505, 5.901, 1.652], [5.792, 1.443, 7.395], [8.427, 8.236, 7.668], [1.206, 8.546, 1.519], [7.624, 10.182, 9.514], [2.911, 3.538, 2.889], [7.937, 8.629, 4.183], [3.988, 7.914, 0.988], [5.585, 9.827, 4.134], [6.153, 7.009, 8.3], [3.234, 0.872, 7.211], [7.435, 4.242, 10.457], [8.728, 0.127, 7.187], [9.789, 2.207, 9.362], [0.064, 4.827, 9.491], [3.702, 6.414, 6.957]], "Si": [[0.009, 1.143, 4.057], [0.097, 3.349, 10.144], [2.65, 8.032, 2.008], [7.702, 6.814, 8.112], [3.177, 9.819, 7.001], [7.646, 5.804, 0.278], [8.163, 4.538, 5.839], [2.987, 3.642, 9.645], [8.723, 9.665, 8.462], [3.937, 10.09, 4.104], [1.135, 5.752, 8.641], [4.305, 2.098, 7.374], [6.376, 8.363, 4.321], [5.566, 7.77, 1.389]]}}, "run_times": ["a learned potential's quench at 7 K/ps in LAMMPS, 4 melts to a run, 4 runs (402 atoms): 2,874 to 3,466 s each on 4 vCPUs (AMD EPYC).", "a learned potential's quench of 6 small cells in LAMMPS (82 atoms): 169 s on 4 vCPUs (AMD EPYC).", "r²SCAN relaxation, 6 runs (82 atoms): 34 to 55 s each on 16 vCPUs (Intel Xeon).", "r²SCAN single point, 6 runs (82 atoms): 8 to 14 s each on 16 vCPUs (Intel Xeon).", "HSE06 single point, 6 runs (82 atoms): 18 to 44 s each on 16 vCPUs (Intel Xeon)."]}